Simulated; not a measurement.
{"material": "R-3m B(10-11) on P6₃mc CdSe(10-10)", "family": "junctions of semiconductors and insulators", "design": {"substrate": "CdSe", "film": "B", "fit": 1}, "method": "One abrupt interface between two stoichiometric slabs in vacuum, at 0 K, with the film strained to the substrate. Indices are on the axes of each space group's standard setting. Each crystal was relaxed beforehand in r²SCAN+rVV10 in VASP. The learned potential PET-MAD ranked its faces and endings, and with D3 chose the arrangement, and but for magnetic metals and some other magnets set the film's thinning and inner displacements and each slab's far face, which DFT holds as they are. r²SCAN+rVV10 in our DFT code (PAW, 480 eV, dipole correction) relaxed up to 6 Å on each side of the interface, and the same atoms of each slab alone, for up to three pairs of endings. The values are those of the pair with the highest work of separation less the cost of its two cuts, which is the potential's less what the bare slabs gain in DFT. Band edges are those of the unstrained bulk crystals in HSE06, plus any spin–orbit shift from r²SCAN in VASP, lined up by the atoms' potentials in each slab's middle, and followed to the interface along any field there.", "check_against_measurements": {"summary": "The valence offsets were compared with published measurements on 103 pairs, whatever face was measured, and the conduction offsets on 40, many of them derived from measured gaps. They were 0.91 and 0.93 eV off (root mean square). Half of the valence offsets were within 0.38 eV, but 19 missed by over 1 eV, and the worst by 3.9 eV. Sorted afterwards, those with a face that is said to be made neutral by a partly filled plane, or with a warning of a field, did no better than predicting no change, and those with a gap of over 6 eV were about 1.2 eV off. The work and the dipole are unchecked. About a fifth of the library was added after this comparison: most of its magnets, ordered alloys and semimetals, every crystal of over 24 atoms, and those with Pr, Nd or a noble gas.", "properties": {"valence offset": {"bar": "missed, with a mean error in a change of 0.92 eV, against a bar of 0.35 and 1.76 for predicting no change", "least_change_taken_as_resolved": "0.95 eV"}, "conduction offset": {"bar": "missed, with a mean error in a change of 0.70 eV, against a bar of 0.35 and 1.42 for predicting no change", "least_change_taken_as_resolved": "0.95 eV"}}}, "known_limit": "Our DFT code often warns that a k-mesh, which is shifted off Γ, lacks the crystal's symmetry. For 107 bulk crystals with that warning, the HSE06 gaps were within 0.1 eV of VASP's. Its effect on the slabs is untested.", "warnings": ["Nothing tests how far the two crystals would react in time, or whether this interface could be grown. Other faces, endings or oxygen contents can give very different values."], "caution": "Some of these results are doubtful; see the notes after them.", "substrate": {"formula": "CdSe", "space_group": "P6_3mc", "lattice_lengths_A": [4.328, 4.328, 7.049], "face": "(10-10)", "cells_in_the_ending": 1, "outer_planes_before_relaxing": "CdSe, CdSe at 1.2 Å", "on_the_relaxed_bare_face": "each element's outermost atom lies at a depth of 0.0 Å for Se and 0.8 Å for Cd", "hse06_gap_eV": 1.46, "r2scan_rvv10_gap_without_spin_orbit_coupling_eV": 1.08, "spin_orbit_coupling_included": true, "bare_ionisation_energy_eV": 6.23, "bare_electron_affinity_eV": 4.77}, "film": {"formula": "B", "space_group": "R-3m", "lattice_lengths_A": [4.896, 4.896, 12.508], "face": "(10-11)", "cells_in_the_ending": 1, "outer_planes_before_relaxing": "B₂, B₂ at 0.6 Å, B₄ at 1.5 Å, B₂ at 2.4 Å", "note": "The lattice lengths are the unstrained crystal's, and the bare levels the strained film's.", "hse06_gap_eV": 2.05, "r2scan_rvv10_gap_without_spin_orbit_coupling_eV": 1.59, "spin_orbit_coupling_included": false, "bare_ionisation_energy_eV": 5.1, "bare_electron_affinity_eV": 3.05}, "fit": "3 cells of B(10-11) on 2 of CdSe(10-10), with [1-321] along [1-21-3], in 61.0 Å² and 192 atoms; the film is strained by −1.7% and −4.0% in the plane and +0.8% along its normal", "values": {"valence_offset_eV": 1.36, "conduction_offset_eV": 1.96, "work_of_separation_J_per_m2": 1.95, "shortest_distance_across_A": 2.16, "interface_dipole_eV": 0.24, "alignment": "staggered (type II), with the lower conduction edge in CdSe and the higher valence edge in B"}, "standard_errors": {"valence_offset_eV": 0.2, "conduction_offset_eV": 0.2, "interface_dipole_eV": 0.2}, "definitions": {"valence_offset_eV": "The film's valence edge less the substrate's.", "conduction_offset_eV": "The film's conduction edge less the substrate's.", "work_of_separation_J_per_m2": "The energy to part the interface into two relaxed slabs, with the film still strained.", "shortest_distance_across_A": "The shortest distance between an atom of the substrate and one of the film.", "interface_dipole_eV": "How far joining raises the film's levels against the substrate's, from where a common vacuum level puts them.", "standard_errors": "Rough allowances for tied endings, a field in a slab, charge in r²SCAN's bands or a semimetal's gap on the k-mesh. They aren't statistical, and leave out the method's own error."}, "search": ["the learned potential PET-MAD, with D3's dispersion, relaxed 32 placings, and has a work of separation of 1.90 J/m² for this one", "CdSe ends, before relaxing and in one cell of its face, in CdSe, CdSe at 1.2 Å", "B ends, before relaxing and in one cell of its face, in B₂, B₂ at 0.6 Å, B₄ at 1.5 Å, B₂ at 2.4 Å"], "other_endings": [], "bonding": "shortest distance across 2.16 Å (B–Se, the film's atom first); contacts within 1.17 times their covalent radii and 0.7 Å of both atoms' shortest: B–Se 6.6 per nm² at 2.16–2.23 Å, B–Cd 3.3 per nm² at 2.22–2.27 Å", "structure": {"cell_A": [[4.328, 7.049, 0.0], [-4.328, 7.049, 0.0], [0.0, 0.0, 50.4]], "symbols": "Cd Se Cd Se Cd Se Cd Se Cd Se Cd Se Cd Se Cd Se Cd Se Cd Se Cd Se Cd Se Cd Se Cd Se Cd Se Cd Se Cd Se Cd Se Cd Se Cd Se Cd Se Cd Se Cd Se Cd Se B B B B B B B B B B B B B B B B B B B B B B B B B B B B B B B B B B B B B B B B B B B B B B B B B B B B B B B B B B B B B B B B B B B B B B B B B B B B B B B B B B B B B B B B B B B B B B B B B B B B B B B B B B B B B B B B B B B B B B B B B B B B B B B B B B B B B B B B B B B B B B B B", "substrate_atoms": 48, "positions_from_the_learned_potential_A": [[2.17, 6.54, 7.62], [2.16, 4.15, 6.78], [0.0, 3.52, 8.13], [0.0, 0.8, 8.25], [0.0, 14.05, 10.77], [-0.0, 11.4, 10.68], [-2.16, 10.57, 11.96], [-2.16, 7.92, 11.96], [2.16, 7.05, 14.46], [2.16, 4.39, 14.46], [0.0, 3.52, 15.71], [0.0, 0.87, 15.71], [-0.0, 14.1, 18.21], [-0.0, 11.44, 18.21], [-2.16, 10.57, 19.46], [-2.16, 7.92, 19.46], [2.16, 7.05, 21.96], [2.16, 4.39, 21.96], [-0.0, 3.3, 22.8], [-0.0, 0.73, 23.32], [0.06, 1.4, 25.93], [0.02, 11.78, 25.61], [2.33, 4.07, 27.07], [-2.12, 7.49, 27.32], [-2.16, 6.54, 7.62], [-2.16, 4.15, 6.78], [0.0, 10.57, 8.13], [0.0, 7.85, 8.25], [0.0, 7.0, 10.77], [-0.0, 4.35, 10.68], [2.16, 10.57, 11.96], [2.16, 7.92, 11.96], [-2.16, 7.05, 14.46], [-2.16, 4.39, 14.46], [0.0, 10.57, 15.71], [0.0, 7.92, 15.71], [-0.0, 7.05, 18.21], [-0.0, 4.39, 18.21], [2.16, 10.57, 19.46], [2.16, 7.92, 19.46], [-2.16, 7.05, 21.96], [-2.16, 4.39, 21.96], [0.0, 10.57, 23.29], [-0.0, 7.87, 23.38], [0.07, 6.61, 25.72], [0.04, 4.02, 25.31], [-2.26, 4.08, 27.02], [2.17, 7.56, 27.32], [0.45, 4.0, 43.62], [-1.15, 4.0, 43.54], [-0.35, 2.5, 43.17], [-0.35, 0.79, 43.17], [1.09, 3.14, 42.29], [1.09, 4.86, 42.3], [2.57, 7.2, 42.22], [-1.75, 3.15, 42.21], [-0.3, 0.72, 41.35], [-0.3, 2.59, 41.35], [0.62, 4.0, 40.87], [-1.15, 4.0, 40.79], [-0.83, 1.65, 39.71], [1.71, 8.7, 39.62], [2.64, 7.29, 39.14], [-1.69, 3.06, 39.14], [-0.24, 0.81, 38.29], [-0.23, 2.5, 38.29], [1.26, 4.86, 38.2], [1.26, 3.16, 38.2], [-1.61, 3.07, 37.35], [2.71, 7.3, 37.35], [-0.69, 1.66, 36.85], [1.85, 8.7, 36.77], [-2.17, 4.01, 35.68], [0.38, 1.65, 35.6], [1.3, 4.94, 35.09], [1.3, 3.06, 35.09], [-1.58, 3.16, 34.25], [2.76, 7.2, 34.24], [-0.08, 2.51, 34.15], [-0.08, 0.81, 34.16], [1.38, 3.07, 33.3], [1.37, 4.95, 33.31], [-2.02, 4.01, 32.82], [0.51, 1.66, 32.74], [0.85, 4.01, 31.66], [-0.94, 4.01, 31.59], [-0.02, 2.63, 31.1], [-0.02, 5.39, 31.1], [1.43, 3.17, 30.21], [1.43, 4.85, 30.21], [2.93, 7.24, 30.24], [-1.41, 3.16, 30.16], [0.03, 5.45, 29.3], [0.03, 2.57, 29.3], [0.89, 4.01, 28.78], [-0.84, 4.01, 28.74], [0.45, 8.7, 43.62], [-1.15, 8.7, 43.54], [-0.35, 7.2, 43.17], [-0.35, 5.49, 43.17], [1.09, 7.84, 42.29], [1.09, 9.56, 42.3], [-1.76, 4.85, 42.22], [-1.75, 7.85, 42.21], [-0.3, 5.41, 41.35], [-0.3, 7.29, 41.35], [0.62, 8.7, 40.87], [-1.15, 8.7, 40.79], [-0.83, 6.35, 39.71], [-2.62, 6.35, 39.62], [-1.69, 4.94, 39.14], [-1.69, 7.76, 39.14], [-0.24, 5.51, 38.29], [-0.23, 7.2, 38.29], [1.26, 9.55, 38.2], [1.26, 7.86, 38.2], [-1.61, 7.77, 37.35], [-1.62, 4.95, 37.35], [-0.69, 6.36, 36.85], [-2.48, 6.35, 36.77], [-2.17, 8.71, 35.68], [0.38, 6.35, 35.6], [1.3, 9.64, 35.09], [1.3, 7.76, 35.09], [-1.58, 7.86, 34.25], [-1.57, 4.85, 34.24], [-0.08, 7.2, 34.15], [-0.08, 5.51, 34.16], [1.38, 7.77, 33.3], [1.37, 9.65, 33.31], [-2.02, 8.72, 32.82], [0.51, 6.36, 32.74], [0.83, 8.74, 31.65], [-0.94, 8.75, 31.58], [-0.02, 7.31, 31.16], [-0.02, 10.12, 31.0], [1.4, 7.85, 30.27], [1.43, 9.52, 30.14], [-1.41, 4.86, 30.16], [-1.4, 7.83, 30.24], [0.03, 10.15, 29.19], [0.02, 7.15, 29.41], [0.9, 8.52, 28.76], [-0.87, 8.51, 28.73], [-3.88, 6.35, 43.62], [3.18, 6.35, 43.54], [-0.35, 11.9, 43.17], [-0.35, 10.19, 43.17], [-3.24, 5.49, 42.29], [-3.24, 7.21, 42.3], [-1.76, 9.55, 42.22], [2.57, 5.5, 42.21], [-0.3, 10.11, 41.35], [-0.3, 11.99, 41.35], [-3.71, 6.35, 40.87], [3.17, 6.35, 40.79], [-0.83, 11.05, 39.71], [1.71, 4.0, 39.62], [-1.69, 9.64, 39.14], [2.64, 5.41, 39.14], [-0.24, 10.21, 38.29], [-0.23, 11.9, 38.29], [-3.07, 7.2, 38.2], [-3.07, 5.51, 38.2], [2.71, 5.42, 37.35], [-1.62, 9.65, 37.35], [-0.69, 11.06, 36.85], [1.85, 4.0, 36.77], [2.16, 6.36, 35.68], [0.38, 11.05, 35.6], [-3.03, 7.29, 35.09], [-3.03, 5.41, 35.09], [2.75, 5.51, 34.25], [-1.57, 9.55, 34.24], [-0.08, 11.9, 34.15], [-0.08, 10.21, 34.16], [-2.95, 5.42, 33.3], [-2.95, 7.3, 33.31], [2.31, 6.35, 32.83], [0.53, 11.06, 32.73], [-3.5, 6.33, 31.65], [3.39, 6.32, 31.59], [-0.02, 11.99, 31.01], [-0.02, 0.72, 31.16], [-2.9, 5.55, 30.15], [-2.92, 7.23, 30.28], [-1.41, 9.52, 30.09], [2.92, 5.54, 30.1], [0.02, 0.87, 29.41], [0.03, 11.96, 29.2], [-3.42, 6.55, 28.77], [3.46, 6.56, 28.74]], "relaxed_positions_A": [[2.17, 6.54, 7.62], [2.16, 4.15, 6.78], [0.0, 3.52, 8.13], [0.0, 0.8, 8.25], [0.0, 14.05, 10.77], [-0.0, 11.4, 10.68], [-2.16, 10.57, 11.96], [-2.16, 7.92, 11.96], [2.16, 7.05, 14.46], [2.16, 4.39, 14.46], [0.0, 3.52, 15.71], [0.0, 0.87, 15.71], [0.0, 14.1, 18.21], [0.0, 11.44, 18.21], [-2.16, 10.57, 19.46], [-2.16, 7.92, 19.46], [2.16, 7.05, 21.96], [2.16, 4.39, 21.96], [-0.0, 3.3, 22.81], [-0.0, 0.74, 23.31], [0.02, 1.42, 25.95], [0.02, 11.78, 25.55], [2.36, 4.09, 27.08], [-2.13, 7.54, 27.3], [-2.16, 6.54, 7.62], [-2.16, 4.15, 6.78], [0.0, 10.57, 8.13], [0.0, 7.85, 8.25], [0.0, 7.0, 10.77], [-0.0, 4.35, 10.68], [2.16, 10.57, 11.96], [2.16, 7.92, 11.96], [-2.16, 7.05, 14.46], [-2.16, 4.39, 14.46], [0.0, 10.57, 15.71], [0.0, 7.92, 15.71], [0.0, 7.05, 18.21], [0.0, 4.39, 18.21], [2.16, 10.57, 19.46], [2.16, 7.92, 19.46], [-2.16, 7.05, 21.96], [-2.16, 4.39, 21.96], [-0.0, 10.53, 23.27], [0.0, 7.85, 23.36], [0.02, 6.64, 25.76], [0.1, 4.04, 25.31], [-2.29, 4.09, 27.03], [2.16, 7.56, 27.3], [0.46, 4.0, 43.66], [-1.13, 4.0, 43.58], [-0.34, 2.51, 43.21], [-0.34, 0.8, 43.21], [1.1, 3.15, 42.34], [1.1, 4.86, 42.34], [2.59, 7.2, 42.26], [-1.74, 3.15, 42.25], [-0.29, 0.72, 41.4], [-0.29, 2.59, 41.39], [0.63, 4.01, 40.91], [-1.14, 4.01, 40.83], [-0.81, 1.66, 39.76], [1.72, 8.71, 39.67], [2.65, 7.29, 39.18], [-1.68, 3.06, 39.18], [-0.23, 0.82, 38.34], [-0.22, 2.5, 38.33], [1.27, 4.86, 38.24], [1.27, 3.17, 38.24], [-1.6, 3.08, 37.39], [2.73, 7.31, 37.4], [-0.68, 1.66, 36.89], [1.87, 8.7, 36.81], [-2.15, 4.02, 35.72], [0.39, 1.66, 35.64], [1.31, 4.94, 35.14], [1.31, 3.06, 35.14], [-1.56, 3.17, 34.29], [2.77, 7.2, 34.29], [-0.06, 2.51, 34.2], [-0.07, 0.82, 34.2], [1.39, 3.08, 33.35], [1.39, 4.96, 33.35], [-2.02, 4.01, 32.85], [0.53, 1.66, 32.76], [0.83, 4.02, 31.66], [-0.94, 4.01, 31.59], [-0.01, 2.62, 31.09], [-0.01, 5.41, 31.09], [1.42, 3.17, 30.2], [1.42, 4.86, 30.2], [2.92, 7.25, 30.25], [-1.42, 3.16, 30.15], [0.01, 5.47, 29.3], [0.01, 2.56, 29.3], [0.86, 4.01, 28.78], [-0.86, 4.01, 28.73], [0.46, 8.7, 43.66], [-1.13, 8.7, 43.58], [-0.34, 7.21, 43.21], [-0.34, 5.5, 43.21], [1.1, 7.85, 42.34], [1.1, 9.56, 42.34], [-1.74, 4.85, 42.26], [-1.74, 7.85, 42.25], [-0.29, 5.42, 41.4], [-0.29, 7.29, 41.39], [0.63, 8.71, 40.91], [-1.14, 8.71, 40.83], [-0.81, 6.36, 39.76], [-2.61, 6.36, 39.67], [-1.68, 4.94, 39.18], [-1.68, 7.76, 39.18], [-0.23, 5.52, 38.34], [-0.22, 7.2, 38.33], [1.27, 9.56, 38.24], [1.27, 7.87, 38.24], [-1.6, 7.77, 37.39], [-1.6, 4.96, 37.4], [-0.68, 6.36, 36.89], [-2.46, 6.35, 36.81], [-2.15, 8.72, 35.72], [0.39, 6.36, 35.64], [1.31, 9.64, 35.14], [1.31, 7.76, 35.14], [-1.56, 7.87, 34.29], [-1.56, 4.85, 34.29], [-0.06, 7.21, 34.2], [-0.07, 5.52, 34.2], [1.39, 7.77, 33.35], [1.39, 9.66, 33.35], [-2.02, 8.72, 32.86], [0.53, 6.37, 32.76], [0.82, 8.75, 31.67], [-0.94, 8.74, 31.6], [-0.01, 7.31, 31.17], [-0.02, 10.13, 31.02], [1.4, 7.85, 30.28], [1.41, 9.54, 30.15], [-1.42, 4.87, 30.15], [-1.41, 7.83, 30.25], [0.0, 10.15, 29.19], [0.01, 7.16, 29.4], [0.89, 8.55, 28.78], [-0.88, 8.54, 28.75], [-3.87, 6.35, 43.66], [3.19, 6.35, 43.58], [-0.34, 11.91, 43.21], [-0.34, 10.2, 43.21], [-3.23, 5.5, 42.34], [-3.23, 7.21, 42.34], [-1.74, 9.55, 42.26], [2.59, 5.5, 42.25], [-0.29, 10.12, 41.4], [-0.29, 11.99, 41.39], [-3.7, 6.36, 40.91], [3.19, 6.36, 40.83], [-0.81, 11.05, 39.76], [1.72, 4.01, 39.67], [-1.68, 9.64, 39.18], [2.65, 5.41, 39.18], [-0.23, 10.22, 38.34], [-0.22, 11.9, 38.33], [-3.05, 7.21, 38.24], [-3.06, 5.52, 38.24], [2.73, 5.43, 37.39], [-1.6, 9.66, 37.4], [-0.68, 11.06, 36.89], [1.87, 4.0, 36.81], [2.18, 6.37, 35.72], [0.39, 11.06, 35.64], [-3.02, 7.29, 35.14], [-3.01, 5.41, 35.14], [2.76, 5.52, 34.29], [-1.56, 9.55, 34.29], [-0.06, 11.91, 34.2], [-0.07, 10.22, 34.2], [-2.94, 5.43, 33.35], [-2.94, 7.31, 33.35], [2.31, 6.35, 32.86], [0.54, 11.06, 32.75], [-3.51, 6.33, 31.67], [3.39, 6.34, 31.61], [-0.02, 12.0, 31.02], [-0.01, 0.72, 31.17], [-2.92, 5.54, 30.16], [-2.92, 7.23, 30.28], [-1.42, 9.53, 30.12], [2.91, 5.55, 30.13], [0.01, 0.87, 29.4], [0.0, 11.97, 29.2], [-3.44, 6.53, 28.79], [3.45, 6.54, 28.76]], "largest_force_eV_per_A": 0.07}, "notes_on_the_results": {"warnings": ["The slab of B carries a field, by which its levels are put 0.32 eV higher at the interface than in its middle. The values are less sure for that.", "Alone, the slab of B has states deep in its gap, as a face that isn't fully reconstructed does. Its bare levels, the dipole and the work may therefore be far from a real surface's, and so may the line-up where the crystals hardly bond.", "In r²SCAN's narrower gaps the two crystals' bands overlap, so charge that passes between them may make the offsets too small.", "The joined cell has rearranged, moving an atom of Cd in CdSe by 1.4 Å, and another search could end elsewhere."]}, "run_times": ["structure search with the learned potential PET-MAD and D3 (192 atoms): 411 s on 16 vCPUs (AMD EPYC).", "r²SCAN+rVV10 potentials and edges of a bulk crystal in our DFT code, 2 runs (4 to 12 atoms): 4 to 6 s each on 16 vCPUs (AMD EPYC).", "HSE06 band edges of a bulk crystal in our DFT code, 2 runs (4 to 12 atoms): 7 to 26 s each on 16 vCPUs (Intel Xeon).", "r²SCAN+rVV10 relaxation of a slab in our DFT code, 3 runs (48 to 192 atoms): 31 to 330 s each on 16 vCPUs (AMD EPYC).", "r²SCAN+rVV10 single point of a slab in our DFT code, 3 runs (48 to 192 atoms): 35 to 334 s each on 16 vCPUs (AMD EPYC)."]}